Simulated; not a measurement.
{"reaction": "WCl6 + N2H4 → W(NH2NH)Cl5 + HCl", "what": "Protolysis in the gas: the NH2NH of N2H4 takes the place of Cl on W, and that leaves with its H.", "about": "One reaction of two uncharged molecules in the gas. The first is a precursor for atomic layer or chemical vapour deposition, a fragment of one or the product of its earlier exchanges, and the other a co-reactant, etchant, by-product or radical that it may meet. Such reactions run where doses overlap, and are only analogues of those on a surface. The reaction was listed by rule, so the same pair may react faster in another way, and its molecules may never have been made. Each is taken as a monomer, though some, such as BH3 and many of Al's, dimerise. Formulas show which atoms are joined, and no multiple bonds.", "method": {"program": "PySCF 2.15.1, in Gaussian basis sets with density fitting. Elements beyond Kr have scalar-relativistic core potentials, and lighter ones no relativity.", "search": "The learned potential OrbMol-v2 searched each molecule's shapes, conformers and spins. It sought the path from random guesses with the bonds half made, and by drawing the free molecules together, and followed each saddle down on both sides. Isomers of one complex are taken to interconvert freely.", "structures": "The lowest few forms of each molecule and the lowest path's saddles were relaxed in ωB97X-D3(BJ), in def2-TZVP with def2-SVP on C and H. So were that path's intermediates, and the reactants' complex and the deepest one where the potential binds them by over 34 kJ/mol, in one whole spin. That functional also gave the harmonic vibrations (by finite differences), the dipoles, the Mayer bond orders and the Hirshfeld charges, whose free atoms are spherical, spin-restricted Hartree–Fock ones.", "energies": "Single points on those structures in def2-TZVPD, with no counterpoise correction. ωB97M-V is the main method, and each molecule has the spin that is lowest in it. Open shells are unrestricted, and so is a singlet saddle, pair's complex or molecule with a partly filled d shell, where ωB97X-D3(BJ) finds that lower. Those states were tested for stability only in that functional, from which the others start. The d⁰ molecules of Cr, Ru and Os were tested too, unless a doubt says otherwise, but are taken as open shells only where all four functionals prefer that by 8 kJ/mol or more, since exact exchange favours it. Other singlet molecules are restricted and untested. r²SCAN has no exact exchange, and usually puts barriers too low. Spin–orbit coupling is left out, but for the levels of free O, OH and halogen atoms, which are from separate first-order PBE0 runs in our DFT code.", "CCSD(T)": "On restricted Hartree–Fock orbitals with a frozen core, in def2-TZVPP, plus MP2's change on going to def2-QZVPP. It isn't extrapolated to a complete basis. Transition metals' outer s and p shells, and the d shells of Ga to Br and In to I, are correlated in these valence bases with no counterpoise correction, which overbinds their saddles and complexes (by up to 26 kJ/mol, or 39%, in a few tests in MP2).", "thermal_terms": "Ideal gases at 1 bar, of rigid rotors with unscaled harmonic vibrations, each in one conformer. The entropy of modes under about 100 cm⁻¹ is damped by Grimme's formula. All the methods share these terms.", "rates": "Transition-state theory from the free reactants over each saddle, with Eckart's tunnelling. That is in series with their meeting, as hard spheres 5 Å across, and with the products' parting, by detailed balance with such a meeting (or for a single product, with its falling apart at kT/h). They're forward rates, in the limit of high pressure, with any complex in a steady state. An error of 10 kJ/mol changes one eightfold at 300 °C. The shared entropies' error can be tenfold too, and isn't in the spread."}, "known_errors": ["Against measurements on small molecules, ωB97M-V missed three of our five marks. Its reaction enthalpies are off by 7 kJ/mol on average (8%) in 27 cases with no transition metal, which passed, and by 20 (24%) in 14 with one, which missed. Its 16 rates of abstraction are off threefold on average, which passed. Its 12 other rates are off twentyfold, and their changes between like cases by 106%, which missed. The worst are its only two of transition metals: Ti(NMe2)4 with NH3 is ten million times too slow, for no known reason, and Fe(CO)4 with H2, which changes spin, 20,000 times too fast. Its 20 activation energies are off by 7 kJ/mol (42%), which missed. In that order CCSD(T), which lacks that Ti case, is off by 6%, 16%, elevenfold, eightfold and 21%. Four more cases have no calculated rate. Nearly all the rates are of silanes and germanes, and none is of Mo, W, Ru, Rh or Ir, nor of an exchange between centres, a silylation, an addition to an oxo or a transfer of O.", "In 47 random cases with a rate, most of them small, a separate search from other random starts gave one over ten times higher in 1 (2%), by 300,000 times, and over ten times lower in 2.", "DFT refines only the potential's lowest saddle for a stage, unless that fails. "], "molecules": {"WCl6": {"spin": "singlet", "reacting_bonds": ["W–Cl 2.27 Å, order 1.17"], "charges_e": ["W +0.57"], "dipole_D": 0.01, "symmetry_number": 24}, "N2H4": {"spin": "singlet", "reacting_bonds": ["H–N 1.02 Å, order 0.99"], "dipole_D": 2.04, "symmetry_number": 2}, "W(NH2NH)Cl5": {"spin": "singlet", "reacting_bonds": ["W–N 2.00 Å, order 0.95; summed over that group's 2 donor atoms, 1.57"], "charges_e": ["W +0.54"], "dipole_D": 5.92, "symmetry_number": 1}, "HCl": {"spin": "singlet", "reacting_bonds": ["H–Cl 1.28 Å, order 0.99"], "dipole_D": 1.26, "symmetry_number": 1}}, "reaction_enthalpy_at_298_K_kJ_mol": {"ωB97M-V": -69.2, "PW6B95-D3(BJ)": -50.5, "PBE0-D3(BJ)": -49.7, "r²SCAN-D4": -43.1, "CCSD(T)": -69.7, "range": "26.6 kJ/mol, 47% of their mean size", "signs": "agree"}, "of_which_zero_point_kJ_mol": -7.9, "reaction_entropy_at_298_K_J_mol_K": -8.4, "ωB97M-V_reaction_free_energy_at_1_bar_kJ_mol": {"100 °C": -66.3, "200 °C": -66.1, "300 °C": -66.1, "400 °C": -66.3}, "paths": [{"whole_spin": "singlet", "tries": 280, "path": "The lowest found. A lower one may exist.", "stages": [{"saddle_between": "the reactants' complex and the products' complex, by descents in DFT", "imaginary_mode_cm-1": "518i", "enthalpy_over_the_free_reactants_at_298_K_kJ_mol": {"ωB97M-V": 44.3, "PW6B95-D3(BJ)": 47.6, "PBE0-D3(BJ)": 37.3, "r²SCAN-D4": 34.0, "CCSD(T)": 43.1, "range": "13.6 kJ/mol, 33% of their mean size", "signs": "agree"}, "of_which_zero_point_kJ_mol": -4.2, "entropy_at_298_K_J_mol_K": -153.1, "parting": ["W–Cl 3.48 Å, order 0.28", "H–N 1.19 Å, order 0.53"], "forming": ["W–N 2.16 Å, order 0.77; summed over that group's 2 donor atoms, 0.84", "H–Cl 1.62 Å, order 0.48"], "charge_on_the_first_reactants_atoms_e": -0.16, "structure_Å": "W 0.00 0.00 0.00; Cl -2.16 -0.32 0.50; Cl 1.81 -0.04 -1.34; Cl 0.41 -2.13 0.57; Cl -1.19 -2.14 -2.47; Cl 0.97 0.49 1.99; Cl -0.21 2.34 0.09; N -0.83 0.56 -1.91; H -0.94 -0.54 -2.34; H -0.14 1.08 -2.44; N -2.07 1.19 -2.13; H -2.18 1.97 -1.48; H -2.80 0.51 -1.96"}], "lowest_complexes_found": [{"what": "the reactants' complex", "enthalpy_over_the_free_reactants_at_298_K_kJ_mol": {"ωB97M-V": -39.7, "PW6B95-D3(BJ)": -30.1, "PBE0-D3(BJ)": -27.7, "r²SCAN-D4": -21.0, "range": "18.7 kJ/mol, 63% of their mean size", "signs": "agree"}, "entropy_at_298_K_J_mol_K": -156.6, "parting": ["W–Cl 2.41 Å, order 0.94", "H–N 1.02 Å, order 0.93"], "forming": ["W–N 2.31 Å, order 0.55; summed over that group's 2 donor atoms, 0.61", "H–Cl 2.32 Å, order 0.03"], "charge_on_the_first_reactants_atoms_e": -0.25}]}], "rates": {"°C": [100, 200, 300, 400], "log10_rate_constant_cm3_per_molecule_and_s": {"ωB97M-V": [-20.6, -19.1, -18.1, -17.4], "PW6B95-D3(BJ)": [-21.0, -19.5, -18.4, -17.7], "PBE0-D3(BJ)": [-19.6, -18.4, -17.5, -16.9], "r²SCAN-D4": [-19.1, -18.0, -17.2, -16.6], "CCSD(T)": [-20.4, -19.0, -18.0, -17.3], "range": [1.9, 1.5, 1.2, 1.1]}, "ωB97M-V_log10_chance_per_collision": [-11.2, -9.8, -8.9, -8.2], "ωB97M-V_limited_at_300_°C_by": "a saddle", "ωB97M-V_tunnelling_factor_at_the_highest_saddle": [1.2, 1.1, 1.1, 1.1]}, "run_times": ["search over shapes, conformers and spins, with the learned potential OrbMol-v2, 4 runs (2 to 11 atoms): 10 to 45 s each on 4 vCPUs (AMD EPYC).", "ωB97X-D3(BJ) relaxations and vibrations, and single points in four functionals, in PySCF (7 atoms): 543 s on 8 vCPUs (AMD EPYC).", "ωB97X-D3(BJ) relaxations and vibrations, and single points in four functionals, in PySCF, 2 runs (2 to 6 atoms): 8 to 35 s each on 4 vCPUs (AMD EPYC).", "ωB97X-D3(BJ) relaxations and vibrations, and single points in four functionals, in PySCF (11 atoms): 1,238 s on 16 vCPUs (AMD EPYC).", "search for a reaction's path, with the learned potential OrbMol-v2, 2 runs (13 atoms): 419 to 677 s each on 16 vCPUs (AMD EPYC).", "ωB97X-D3(BJ) saddle search and vibrations, and single points in four functionals, in PySCF (13 atoms): 2,721 s on 16 vCPUs (Intel Xeon).", "ωB97X-D3(BJ) relaxation of a complex, its vibrations, and single points in four functionals, in PySCF (13 atoms): 1,391 s on 16 vCPUs (Intel Xeon).", "CCSD(T) in a triple-zeta basis, and MP2 in that and a quadruple-zeta one, in PySCF, 2 runs (11 to 13 atoms): 3,363 to 3,834 s each on 32 vCPUs (AMD EPYC).", "CCSD(T) in a triple-zeta basis, and MP2 in that and a quadruple-zeta one, in PySCF (7 atoms): 1,409 s on 16 vCPUs (AMD EPYC).", "CCSD(T) in a triple-zeta basis, and MP2 in that and a quadruple-zeta one, in PySCF, 2 runs (2 to 6 atoms): 4 to 22 s each on 4 vCPUs (AMD EPYC)."]}